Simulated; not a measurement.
{"series": "Adsorption of the compounds SiX4 on a free monolayer of WS₂", "what_changes": "the ligands", "about": "These values are gathered from the members' own records, and the series may have further members that aren't given here. A pair of members is compared in the methods that have both. The methods disagree on it if two put it in opposite orders, each by more than any stated margin, and it's otherwise too close to tell if one is within that margin. Signs are counted likewise. A percentage is null where the mean size is within the margin. Agreement between methods doesn't show that they're right.", "quantities": [{"quantity": "adsorption energy, in eV", "methods_and_checks": ["Plane-wave PAW DFT, with one adsorbate in a periodic slab's cell. A learned potential proposed the poses, r²SCAN+rVV10 relaxed the best, and the other functionals took its lowest structure, which they relaxed again on metals and left as it was elsewhere, so another form may be lower in them. Each value is for the lowest structure found in which the adsorbate stays whole, counted from the clean slab and the free adsorbate, and is negative for binding. A member that reacted in every start, or in effect in its lowest structure, is missing. Reactions weren't searched for and no barrier was calculated, so a member with no remark on a lower product may be only metastable too. Members can also differ in their cell, as each one's coverage shows, and unlike surfaces in their slab's thickness and in how fully they're ended."], "members": [{"member": "SiH4", "note": "0.7 per nm²; no bond to the surface; its class is unchecked against measurements", "r²SCAN+rVV10": -0.18, "rev-vdW-DF2": -0.19, "RPBE-D3": -0.22, "HSE06-D3": -0.32, "ωB97M-V": -0.23}, {"member": "SiF4", "note": "0.7 per nm²; no bond to the surface; its class is unchecked against measurements", "r²SCAN+rVV10": -0.25, "rev-vdW-DF2": -0.2, "RPBE-D3": -0.24, "HSE06-D3": -0.34, "ωB97M-V": -0.27}, {"member": "SiCl4", "note": "0.7 per nm²; no bond to the surface; its class is unchecked against measurements", "r²SCAN+rVV10": -0.38, "rev-vdW-DF2": -0.37, "RPBE-D3": -0.44, "HSE06-D3": -0.65, "ωB97M-V": -0.48}, {"member": "SiMe4", "note": "0.7 per nm²; no bond to the surface; its class is unchecked against measurements", "r²SCAN+rVV10": -0.34, "rev-vdW-DF2": -0.34, "RPBE-D3": -0.44, "HSE06-D3": -0.56, "ωB97M-V": -0.42}, {"member": "Si(OEt)4", "note": "0.7 per nm²; no bond to the surface; its class is unchecked against measurements", "r²SCAN+rVV10": -0.72, "rev-vdW-DF2": -0.7, "RPBE-D3": -0.83, "HSE06-D3": -1.06, "ωB97M-V": -0.89}], "agreement": {"margin": 0.05, "all methods": {"on_each_member's_sign": {"agree": 5, "disagree": 0}, "on_each_pair's_order": {"agree": 8, "disagree": 0, "too_close_to_tell": 2}}, "rev-vdW-DF2 against r²SCAN+rVV10": {"on_each_member's_sign": {"agree": 5, "disagree": 0}, "on_each_pair's_order": {"agree": 8, "disagree": 0, "too_close_to_tell": 2}, "mean_difference": 0.014, "mean_absolute_difference_as_percent_of_the_mean_size": 4.8, "mean_absolute_difference_in_changes_between_members_as_percent_of_their_mean_size": 11.6}, "RPBE-D3 against r²SCAN+rVV10": {"on_each_member's_sign": {"agree": 5, "disagree": 0}, "on_each_pair's_order": {"agree": 8, "disagree": 0, "too_close_to_tell": 2}, "mean_difference": -0.06, "mean_absolute_difference_as_percent_of_the_mean_size": 17.1, "mean_absolute_difference_in_changes_between_members_as_percent_of_their_mean_size": 24.8}, "HSE06-D3 against r²SCAN+rVV10": {"on_each_member's_sign": {"agree": 5, "disagree": 0}, "on_each_pair's_order": {"agree": 8, "disagree": 0, "too_close_to_tell": 2}, "mean_difference": -0.212, "mean_absolute_difference_as_percent_of_the_mean_size": 56.7, "mean_absolute_difference_in_changes_between_members_as_percent_of_their_mean_size": 52.1}, "ωB97M-V against r²SCAN+rVV10": {"on_each_member's_sign": {"agree": 5, "disagree": 0}, "on_each_pair's_order": {"agree": 8, "disagree": 0, "too_close_to_tell": 2}, "mean_difference": -0.084, "mean_absolute_difference_as_percent_of_the_mean_size": 22.5, "mean_absolute_difference_in_changes_between_members_as_percent_of_their_mean_size": 28.9}}}]}